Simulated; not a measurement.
{"title": "Diffusion of Pt through TiSi₂, as an interstitial", "series": ["Guests in TiSi₂, between the sites", "Pt in silicides, between the sites"], "method": "Plane-wave PAW DFT in our DFT code, in a neutral periodic cell of the ideal crystal, of fixed size, at 0 K, with no zero-point energy or spin–orbit coupling. The learned potential PET-OMat-S 1.0 proposed starting structures, and gives none of the values. r²SCAN relaxed them with quicker settings: a 2×2×2 k-mesh, a smearing of 0.2 eV, coarser grids, larger cores for a host's late metals, and plane waves that fade out around 390 eV. r²SCAN's energies are single points at those structures, on a 6×6×5 mesh (interpolated from a coarser one) with that cutoff at 570 eV and a search for lower electronic and magnetic states, and are extrapolated from a smearing of 0.1 eV to none. PBEsol, RPBE and optB86b-vdW gave single points on the coarse mesh, with spin only where r²SCAN has moments and with those structures stretched to each one's own lattice, and take r²SCAN's correction for the mesh.", "search": "The potential found 7 forms and tried 43 paths between them. r²SCAN then made 13 relaxations, screened the saddles that could matter by single points, and made 2 climbing-image elastic bands, from bent starts. No saddle's vibrations were calculated. The search lets the guest push out a host atom that stays near, but adds no other defect to the ideal crystal. This is diffusion through the perfect lattice, while in a real film grain boundaries are often much faster.", "definitions": "The migration barrier is the highest saddle of the lowest path found on which the guest can travel without end, over the defect's lowest form. The highest saddle over the guest's own element is the solution energy plus the barrier. The guest comes from face-centred cubic Pt. A relaxation volume is by how much the defect would swell the crystal at a fixed shape (which the bulk modulus also assumes), and directions are on the conventional cell's three axes.", "known_errors": "Interstitials' barriers in compounds haven't been checked against measurements. In tests, a final mesh 1.6 times as dense moved 9 barriers by 0.01 eV on average (0.4% of their size, and 0.03 eV at most), and 21 vacancies' formation energies by 0.03 eV on average (1.4% of their size, and 0.13 eV at most). Cells of twice the size moved 14 barriers by 0.09 eV on average (3.0% of their size, and 0.39 eV at most), and 12 vacancies' formation energies by 0.07 eV on average (2.3% of their size, and 0.29 eV at most). VASP in our DFT code's place moved 7 barriers by 0.01 eV on average (0.3% of their size, and 0.02 eV at most), and 4 vacancies' formation energies by 0.01 eV on average (0.3% of their size, and 0.02 eV at most). The search can miss a lower path or form. Of 53 routes that a test searched again, twice as hard and with other potentials, 4 ended with a saddle or a resting form over 0.1 eV lower, and 2 with one that much higher, by up to 23% of the barrier. ", "host": {"name": "TiSi₂", "structure": "the C54 phase", "space_group": "Fddd (70)", "r²SCAN lattice constants, Å": [4.779, 8.227, 8.523], "r²SCAN bulk modulus, GPa": 151, "supercell": "96 sites, at least 11.85 Å from their images", "formation energy, eV per atom": {"r²SCAN": -0.53, "PBEsol": -0.67, "RPBE": -0.52, "optB86b-vdW": -0.55}, "r²SCAN mean Bader charges, e": {"Ti": 1.25, "Si": -0.62}, "r²SCAN chemical potentials, in eV from the pure elements'": {"Ti-rich": {"Ti": 0.0, "Si": -0.79}, "Si-rich": {"Ti": -1.59, "Si": 0.0}}}, "values": {"migration barrier, eV": {"r²SCAN": 1.32, "PBEsol": 1.17, "RPBE": 1.17, "optB86b-vdW": 1.17}, "solution energy, eV": {"r²SCAN": 1.34, "PBEsol": 1.76, "RPBE": 1.44, "optB86b-vdW": 1.52}, "highest saddle over the guest's own element, eV": {"r²SCAN": 2.66, "PBEsol": 2.93, "RPBE": 2.6, "optB86b-vdW": 2.69}, "directions": "That barrier is for travel in all three dimensions.", "agreement": "r²SCAN, PBEsol, RPBE and optB86b-vdW put the migration barrier from 1.17 to 1.32 eV, a spread of 11% of r²SCAN's value."}, "rates": {"about": "Each is log₁₀ of a rate in s⁻¹, as ν exp(−E/kT) with that functional's energy. ν is 2.3 THz, the frequency in a sine-shaped well of the limiting hop's r²SCAN height, length and mass. That leaves out the entropy and the number of equivalent hops, which can add two or more decades, and an error of 0.1 eV is 0.75 decades at 400 °C.", "one interstitial's passages over the highest saddle": {"100 °C": {"r²SCAN": -5.4, "PBEsol": -3.5, "RPBE": -3.4, "optB86b-vdW": -3.4}, "400 °C": {"r²SCAN": 2.5, "PBEsol": 3.6, "RPBE": 3.6, "optB86b-vdW": 3.6}, "800 °C": {"r²SCAN": 6.2, "PBEsol": 6.9, "RPBE": 6.9, "optB86b-vdW": 6.9}}}, "the lowest form, in r²SCAN": {"form": "The guest lies off the sites, 1.56 Å from the nearest. Empty or shared sites: Si (1.6 Å from the guest), Si (1.6 Å from the guest). An atom of Si lies off the sites, 2.23 Å from the guest. An atom of Si lies off the sites, 2.23 Å from the guest.", "guest's nearest atoms' distances, Å": {"Si": [2.23, 2.23, 2.29, 2.29], "Ti": [2.64, 2.64, 2.81, 2.81, 2.89]}, "guest's Bader charge, e": -2.92, "guest's Bader volume, Å³": 23.7, "guest's moment, μB": 0.0, "relaxation volume, Å³": 27.8, "atoms around the guest (x y z from it, Å)": "Si -1.87 -0.43 1.14; Si 1.87 0.43 1.14; Si 0.14 -1.62 -1.62; Si -0.14 1.61 -1.62; Ti 1.27 -2.21 0.71; Ti -1.27 2.21 0.71; Ti -2.42 0.00 -1.44; Ti 2.42 0.00 -1.44; Ti 0.00 0.00 2.89"}, "the highest saddle, in r²SCAN": {"on a hop in which": "the guest moves 2.49 Å", "guest's nearest atoms' distances, Å": {"Si": [2.24, 2.37, 2.55, 2.56], "Ti": [2.54, 2.67, 2.73]}, "guest's moment, μB": 0.0, "relaxation volume, Å³": 25.7, "atoms around the guest (x y z from it, Å)": "Si 1.71 -1.00 -1.04; Si -0.97 0.67 2.06; Ti -2.14 1.33 -0.25; Si -2.00 -1.56 -0.24; Si 0.37 2.52 -0.24; Ti 1.63 -0.87 1.93; Ti -0.81 -0.87 -2.45; Ti 0.35 -2.96 -0.25; Si -0.81 -2.22 1.89; Ti 2.76 1.25 -0.24; Si 1.52 1.93 1.90; Si 1.69 0.74 -2.57; Si -0.82 1.92 -2.38"}, "path": {"about": "Energies here are r²SCAN's with the quicker settings, over form A, which is the lowest with the final ones. These hops can be repeated without end, and each round advances the guest by 2.38 Å along [1 1 0] on average.", "forms": {"A": {"energy, eV": 0.0, "form": "The guest lies off the sites, 1.56 Å from the nearest. Empty or shared sites: Si (1.6 Å from the guest), Si (1.6 Å from the guest). An atom of Si lies off the sites, 2.23 Å from the guest. An atom of Si lies off the sites, 2.23 Å from the guest."}}, "hops": [{"from": "A", "to": "A", "in which": "the guest moves 2.49 Å", "top, eV": 1.31}]}, "run_times": ["r²SCAN relaxation of the perfect supercell, in our DFT code (96 atoms): 31 s on 16 vCPUs (AMD EPYC).", "r²SCAN single points at the full cutoff, on the fine mesh with a search for lower electronic states, and on the coarse mesh, in our DFT code, 4 runs (96 to 97 atoms): 588 to 871 s each on 16 vCPUs (AMD EPYC, Intel Xeon).", "single points in PBEsol, RPBE, optB86b-vdW, in our DFT code, 2 runs (96 to 97 atoms): 166 to 388 s each on 8 vCPUs (AMD EPYC, Intel Xeon).", "relaxations of a reference crystal or molecule in each functional, in our DFT code, 8 runs (1 to 8 atoms): 11 to 185 s each on 8 vCPUs (AMD EPYC, Intel Xeon).", "a search for forms and paths with the learned potential PET-OMat-S 1.0, which only proposes structures (97 atoms): 1,125 s on 8 vCPUs (AMD EPYC).", "a stretch of the search for the lowest path, which is many r²SCAN relaxations and elastic bands, in our DFT code (97 atoms): 1,044 s on 16 vCPUs (Intel Xeon)."]}